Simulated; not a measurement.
{"formula": "Y5Rh19P12", "space_group": "P-62m", "property": "plasma frequency and Fermi velocity", "method": {"name": "r²SCAN", "program": "The DFT code and BoltzTraP2 26.3.1", "known_error": "In our tests on 28 metals, its plasma frequencies missed the measured ones by 13% in the median and were mostly too high, most of all in the magnets Fe and FeSn, at 1.7 and 2.6 times the measured."}, "notes": ["BoltzTraP2 interpolated the bands from 130 irreducible k-points. The sums over the Fermi surface are at 300 K, without spin–orbit coupling. The plasma frequency is Drude's, unscreened. All electrons are taken to have one mean free path λ, which isn't calculated. Correlations that make electrons heavier are left out."], "structure": {"cell": {"a": 12.61, "c": 3.898}, "sites": [["Y", "2c", "1/3", "2/3", 0], ["Y", "3g", 0.1864, 0, 0.5], ["Rh", "1a", 0, 0, 0], ["Rh", "3f", 0.544, 0, 0], ["Rh", "3g", 0.7168, 0, 0.5], ["Rh", "6j", 0.1802, 0.8045, 0], ["Rh", "6k", 0.132, 0.4901, 0.5], ["P", "3f", 0.3636, 0, 0], ["P", "3f", 0.8204, 0, 0], ["P", "6k", 0.1673, 0.6852, 0.5]], "relaxed_in": "r²SCAN", "starting_structure": "a guess, made by putting other elements into another crystal's structure, and relaxing or resizing it with learned potentials"}, "values": {"plasma_frequency_eV": 1.49, "rms_fermi_velocity_1e5_m_per_s": 1.33, "resistivity_times_mean_free_path_1e-16_ohm_m2": 32.4, "lowest_plasma_frequency_eV": 0.89, "highest_plasma_frequency_eV": 2.26, "resistivity_times_mean_free_path_along_best_axis_1e-16_ohm_m2": 14.3, "resistivity_times_mean_free_path_along_worst_axis_1e-16_ohm_m2": 89.5}, "ground_state": {"method": "r²SCAN", "program": "dft", "energy_above_hull_meV_per_atom": 7, "magnetic_order": "none"}, "notes_on_the_results": {"notes": ["The plasma frequency is 0.89 eV in the ab plane and 2.26 along c, with a root mean square of 1.49. On their own k-mesh, these sums have 0.71 states per eV and atom at the Fermi level.", "The resistivity times λ is 89.5 × 10⁻¹⁶ Ω m² in the ab plane and 14.3 along c, with a harmonic mean of 32.4."]}, "run_times": {"this_property": ["r²SCAN single point with band energies, 5 runs (36 atoms, 160 k-points): from 50 s (bands at 28 k-points) to 6.5 min (bands at 320 k-points) on 16 vCPUs (Intel Xeon), summing to 17 min.", "BoltzTraP2, band interpolation and Boltzmann transport, 3 runs (36 atoms): from 2 s (14 bands, 28 irreducible k-points) to 3 s (15 bands, 130 irreducible k-points) on 4 vCPUs (AMD EPYC), summing to 7 s.", "Together these used 4.4 vCPU-hours."]}}